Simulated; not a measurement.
{"subject": "Segregation of In to the Σ13 (510)[001] symmetric tilt boundary of Mo (bcc)", "series": ["Guests at the Σ13 (510)[001] symmetric tilt boundary of Mo (bcc), in which the guest changes", "In at the grain boundaries of Mo (bcc), in which the boundary changes", "In at the Σ13 (510)[001] symmetric tilt boundary of bcc metals, in which the host changes"], "method": "Plane-wave PAW r²SCAN, at a cutoff of 450 eV, with no spin–orbit coupling, zero-point energy or entropy. The periodic cell has 126 sites and one guest for every 0.76 nm² of the boundary, 9.3 Å from its images. Its size is fixed, and its second boundary, whose atoms are held, is 13.2 Å away. The learned potential PET-MAD proposed forms at the boundary from 22 starts. r²SCAN relaxed 7 of those forms, mostly the likeliest to be lowest. The perfect crystal, in a cell of 128 sites, was searched likewise. The starts had the guest both on sites and in holes, and an atom that it replaces goes to the perfect crystal. A guest beside a vacancy wasn't tried, and a large one may lie lower there. Relaxations ran to 0.015 eV/Å, looser than the program's default, on 6 k-points with a Gaussian smearing of 0.25 eV. Each energy is a single point on 30 k-points, at a smearing of 0.15 eV, with a search for lower electronic states, extrapolated to no smearing. In those the program solves a few k-points and interpolates to the rest, which isn't its default, and the search's trials take a coarser mesh. The other cells' meshes are about as dense. The other methods are such single points on r²SCAN's lowest structures, scaled to their own volume of Mo: PBEsol (300 eV, lengths × 0.9932) and RPBE (300 eV, lengths × 1.008). Neighbours are an element's atoms up to 1.25 times as far as its nearest. A segregation energy is a form's energy less that of the guest's lowest form in the perfect crystal, so a negative one means that the boundary binds it. Whether the guest would dissolve or precipitate isn't tested.", "known_errors": "In our tests on 14 cases in metals, twice the area moved the lowest segregation energy by 0.04 eV on average (6% of the mean size, and at most 0.20 eV), and the change in the work of separation by 0.05 eV on average (5% of the mean size, and at most 0.39 eV). Harder searches on other potentials found a form over 0.05 eV lower, in the bulk or at the boundary, in none of 40 random cases, and on the faces in 1 of 40.", "lab_check": "This sort missed its lab check, of segregation energies in metals. Differences between guests' enthalpies in one metal were off by 0.43 eV, or 139% of their measured size. The median of three of our higher-energy boundaries stood for a polycrystal. Ours is the lowest site's energy at 0 K, while a measurement is made hot, and averages over many sites.", "clean_boundary": {"method": "r²SCAN", "crystal": "bcc", "sigma": 13, "disorientation_deg": 22.62, "energy_J_m2": 1.951, "excess_volume_A": 0.21, "work_of_separation_J_m2": 4.9, "roomiest_hole_radius_A": 2.31, "roomiest_hole_radius_in_the_bulk_A": 1.76, "repeat_in_coincidence_cells": 1, "found_by": "A search of 3,068 trials on interatomic potentials, ranked by the learned PET-MAD, varied the grains' slide, the boundary's number of atoms and its repeat, at the crystal's composition. r²SCAN relaxed the lowest candidates, and this is the lowest of those that ended soundly, or the simplest that ties with it."}, "in_the_perfect_crystal": [{"form": "in place of Mo", "r²SCAN": {"site_without_the_guest": {"neighbours": "14 Mo at a mean 2.91 Å", "Voronoi_volume_A3": 15.6}, "guest_to_neighbours_A": {"Mo": [2.8, 2.8, 2.81, 2.81, 2.81, 2.81, 2.81, 2.81, 3.13, 3.13, 3.13, 3.13, 3.13, 3.13]}, "guest_Voronoi_volume_A3": 16.5, "largest_move_of_the_host_A": 0.08, "guest_Bader_charge_e": -0.07}}], "at_the_boundary": [{"form": "in place of Mo, on the plane (the roomiest site)", "such_places_per_nm2": 3.95, "r²SCAN": {"site_without_the_guest": {"neighbours": "15 Mo at a mean 3.09 Å", "Voronoi_volume_A3": 18.9}, "guest_to_neighbours_A": {"Mo": [2.98, 2.98, 2.99, 2.99, 3.03, 3.03, 3.03, 3.03, 3.14, 3.14, 3.17, 3.17, 3.28, 3.58, 3.58]}, "guest_Voronoi_volume_A3": 20.1, "largest_move_of_the_host_A": 0.11, "guest_Bader_charge_e": 0.01, "segregation_energy_eV": -1.31}}, {"form": "in place of Mo, 2.2 Å from the plane", "such_places_per_nm2": 7.9, "r²SCAN": {"site_without_the_guest": {"neighbours": "12 Mo at a mean 2.89 Å", "Voronoi_volume_A3": 16.5}, "guest_to_neighbours_A": {"Mo": [2.74, 2.75, 2.8, 2.8, 2.88, 2.95, 2.95, 3.04, 3.04, 3.14, 3.14, 3.36]}, "guest_Voronoi_volume_A3": 18.2, "largest_move_of_the_host_A": 0.21, "guest_Bader_charge_e": -0.14, "segregation_energy_eV": -0.63}}, {"form": "in place of Mo, 1.6 Å from the plane", "such_places_per_nm2": 7.9, "r²SCAN": {"site_without_the_guest": {"neighbours": "14 Mo at a mean 2.93 Å", "Voronoi_volume_A3": 16.0}, "guest_to_neighbours_A": {"Mo": [2.75, 2.76, 2.79, 2.79, 2.89, 2.94, 2.94, 2.98, 2.99, 3.14, 3.14, 3.15, 3.32, 3.35]}, "guest_Voronoi_volume_A3": 17.4, "largest_move_of_the_host_A": 0.23, "guest_Bader_charge_e": -0.08, "segregation_energy_eV": -0.33}}, {"form": "in place of Mo, 1.3 Å from the plane", "such_places_per_nm2": 7.9, "r²SCAN": {"site_without_the_guest": {"neighbours": "10 Mo at a mean 2.78 Å", "Voronoi_volume_A3": 16.1}, "guest_to_neighbours_A": {"Mo": [2.62, 2.69, 2.69, 2.79, 2.79, 2.82, 2.82, 2.94, 3.14, 3.15, 3.25]}, "guest_Voronoi_volume_A3": 17.5, "largest_move_of_the_host_A": 0.15, "guest_Bader_charge_e": -0.15, "segregation_energy_eV": -0.29}}, {"form": "in place of Mo, 3.5 Å from the plane", "such_places_per_nm2": 7.9, "r²SCAN": {"site_without_the_guest": {"neighbours": "13 Mo at a mean 2.89 Å", "Voronoi_volume_A3": 15.7}, "guest_to_neighbours_A": {"Mo": [2.8, 2.8, 2.8, 2.8, 2.81, 2.81, 2.81, 2.81, 3.06, 3.11, 3.14, 3.14, 3.17]}, "guest_Voronoi_volume_A3": 16.8, "largest_move_of_the_host_A": 0.11, "guest_Bader_charge_e": -0.09, "segregation_energy_eV": 0.04}}, {"form": "in place of Mo, 3.0 Å from the plane", "such_places_per_nm2": 7.9, "r²SCAN": {"site_without_the_guest": {"neighbours": "14 Mo at a mean 2.90 Å", "Voronoi_volume_A3": 15.4}, "guest_to_neighbours_A": {"Mo": [2.75, 2.76, 2.78, 2.78, 2.84, 2.84, 2.85, 2.85, 2.93, 3.04, 3.1, 3.14, 3.15, 3.34]}, "guest_Voronoi_volume_A3": 16.4, "largest_move_of_the_host_A": 0.12, "guest_Bader_charge_e": -0.1, "segregation_energy_eV": 0.08}}, {"form": "in place of Mo, on the plane (the tightest site)", "such_places_per_nm2": 3.95, "r²SCAN": {"site_without_the_guest": {"neighbours": "13 Mo at a mean 2.84 Å", "Voronoi_volume_A3": 15.0}, "guest_to_neighbours_A": {"Mo": [2.73, 2.73, 2.73, 2.73, 2.78, 2.78, 2.79, 2.79, 2.96, 2.96, 3.15, 3.16, 3.16]}, "guest_Voronoi_volume_A3": 15.9, "largest_move_of_the_host_A": 0.09, "guest_Bader_charge_e": -0.15, "segregation_energy_eV": 0.1}}], "lowest_form": {"segregation_energy_eV": {"r²SCAN": -1.31, "PBEsol": -1.27, "RPBE": -1.29}, "agreement": "The methods agree on the sign. In r²SCAN, PBEsol and RPBE the boundary binds the guest. They span 0.04 eV, or 3% of the largest."}, "cohesion": {"method": "The cell is parted at the weakest cut that was found for the clean boundary (others may be as weak) by 13 Å of vacuum, with a dipole correction, and relaxed. The change in the work of separation is the guest's energy on the faces less that in its lowest form at the boundary (Rice and Wang's measure), so a positive one strengthens it and a negative one embrittles it. This is ideal brittle parting, with no plasticity, and it matters only as far as the guest gathers there. r²SCAN relaxed 3 of the potential's forms on the faces.", "lab_check": "This sort passed its lab check, of the sign of a guest's effect on cohesion in metals. Most of those measurements are loose, and the size of the change is unchecked.", "with_the_guest_in_its_lowest_form_on_or_just_under_either_face": {"form": "in place of Mo, in the outermost plane of a face", "r²SCAN": {"site_without_the_guest": {"neighbours": "9 Mo at a mean 2.90 Å"}, "guest_off_that_site_A": 0.52, "guest_to_neighbours_A": {"Mo": [2.93, 2.93, 2.94, 2.94, 3.14, 3.14, 3.18, 3.19, 3.46]}, "largest_move_of_the_host_A": 0.08, "guest_Bader_charge_e": -0.12, "change_in_work_function_eV": 0.02, "segregation_energy_eV": -2.85}, "change_in_work_of_separation_eV_per_guest": {"r²SCAN": -1.55, "PBEsol": -1.52, "RPBE": -1.46}, "at_this_coverage": {"r²SCAN": {"J_m2": -0.33, "percent_of_the_clean_work": -6.7}}, "agreement": "The methods agree on the sign. In r²SCAN, PBEsol and RPBE it lowers the work of separation of the boundary. They span 0.09 eV, or 6% of the largest."}, "with_the_guest_left_where_that_cut_finds_it": "the same form"}, "structure": {"about": "The lowest form at the boundary, relaxed in r²SCAN, in Å, from the guest outwards. The boundary is normal to z.", "cell": [[4.726, 8.033, 0.0], [-4.726, 8.033, 0.0], [0.0, 0.0, 26.383]], "atoms": "In 0.00 0.00 0.00; Mo 1.59 1.04 -2.30; Mo -1.59 1.03 2.30; Mo 1.60 1.04 2.30; Mo -1.61 1.04 -2.30; Mo 1.60 -1.97 -1.65; Mo -1.60 -1.97 1.65; Mo -1.61 -1.97 -1.65; Mo 1.61 -1.97 1.65; Mo 3.13 -0.19 0.00; Mo -3.14 -0.19 0.00; Mo -0.01 2.89 -1.29; Mo 0.01 2.89 1.30; Mo 0.00 -3.28 0.00; Mo -0.01 -0.78 -3.49; Mo 0.00 -0.78 3.49; Mo 3.15 -0.76 -3.49; Mo -3.15 -0.76 3.49; Mo 3.16 -0.76 3.49; Mo -3.16 -0.76 -3.49; Mo -0.01 2.30 -4.21; Mo 0.00 2.30 4.21; Mo -0.01 -3.85 -2.99; Mo 0.00 -3.86 2.99; Mo 1.58 4.69 0.00; Mo -1.58 4.69 0.00; Mo 1.57 4.20 -2.98; Mo -1.57 4.19 2.99; Mo -1.58 4.19 -2.98; Mo 1.58 4.19 2.99; Mo 1.55 -5.17 -1.26; Mo -1.56 -5.17 1.26; Mo 1.58 -5.17 1.26; Mo -1.58 -5.17 -1.26; Mo 1.57 0.47 -5.37; Mo -1.58 0.47 5.37; Mo -1.58 0.47 -5.37; Mo 1.58 0.47 5.37; Mo 1.57 -2.61 -4.77; Mo -1.58 -2.61 4.77; Mo 1.58 -2.61 4.77; Mo -1.58 -2.61 -4.77; Mo 3.15 2.31 -4.18; Mo -3.15 2.31 4.18; Mo -3.16 2.31 -4.18; Mo 3.16 2.31 4.18; Mo 0.00 6.08 -1.60; Mo 0.00 6.08 1.60; Mo 0.00 -1.38 -6.61; Mo 0.00 -1.38 6.61; Mo 1.57 3.57 -6.00; Mo -1.57 3.57 6.00; Mo 1.58 3.57 6.00; Mo -1.58 3.57 -6.00; Mo 0.00 5.43 -4.75; Mo 0.00 5.43 4.75; Mo -0.01 -7.02 -2.20; Mo 0.01 -7.02 2.20; Mo 0.00 1.71 -7.22; Mo 0.00 1.71 7.22; Mo 3.15 -1.38 -6.61; Mo -3.15 -1.38 6.62; Mo 3.15 -1.38 6.62; Mo -3.16 -1.38 -6.61; Mo 0.00 -4.46 6.01; Mo 0.00 -4.46 -6.01; Mo 3.15 1.71 -7.21; Mo -3.15 1.71 7.21; Mo -3.16 1.71 -7.21; Mo 3.15 1.71 7.21; Mo 1.57 -0.15 -8.47; Mo -1.58 -0.16 8.47; Mo 1.58 -0.16 8.47; Mo -1.58 -0.15 -8.47; Mo 1.57 -3.23 -7.88; Mo -1.58 -3.23 -7.88; Mo -1.57 -3.23 7.88; Mo 1.58 -3.23 7.88; Mo 0.00 4.81 -7.87; Mo 0.00 4.81 7.88; Mo -0.01 -7.56 -5.34; Mo 0.00 -7.56 5.35; Mo 1.57 2.97 -9.03; Mo 1.58 2.97 9.03; Mo -1.58 2.97 9.03; Mo -1.58 2.97 -9.03; Mo 0.00 -2.00 -9.74; Mo 0.00 -2.00 9.75; Mo 0.00 1.09 -10.22; Mo 0.00 1.09 10.22; Mo 0.00 -5.06 9.03; Mo 0.00 -5.06 -9.03; Mo 3.15 -2.00 -9.75; Mo 3.15 -2.00 9.75; Mo -3.16 -2.00 -9.75; Mo -3.15 -2.00 9.75; Mo 3.15 1.09 -10.22; Mo 3.15 1.09 10.22; Mo -3.15 1.09 10.22; Mo -3.15 1.09 -10.22; Mo 0.00 7.88 8.46; Mo 0.00 7.88 -8.46; Mo 1.57 -0.79 -11.59; Mo 1.57 -0.79 11.59; Mo -1.58 -0.79 -11.59; Mo -1.58 -0.79 11.59; Mo -1.58 -3.77 -11.01; Mo 1.57 -3.77 -11.01; Mo -1.58 -3.77 11.01; Mo 1.57 -3.77 11.01; Mo 0.00 4.26 -11.01; Mo 0.00 4.26 11.01; Mo 1.57 2.41 -11.92; Mo 1.57 2.41 11.92; Mo -1.58 2.41 -11.92; Mo -1.58 2.41 11.92; Mo 0.00 -5.63 -11.92; Mo 0.00 -5.63 11.92; Mo 0.00 0.57 -13.19; Mo 0.00 -2.58 -13.19; Mo 3.15 0.57 -13.19; Mo -3.15 0.57 -13.19; Mo 0.00 7.24 -11.59; Mo 0.00 7.24 11.59; Mo 3.15 -2.58 -13.19; Mo -3.15 -2.58 -13.19"}, "run_times": ["relaxations with the learned potential PET-MAD, which propose the guest's sites, 3 runs (126 to 128 atoms): 96 to 172 s each on 16 vCPUs (AMD EPYC).", "r²SCAN relaxation, 13 runs (126 to 129 atoms): 177 to 1,638 s each on 8 vCPUs (AMD EPYC, Intel Xeon).", "r²SCAN single point, with a search for lower electronic states, in the DFT code (128 atoms): 340 s on 16 vCPUs (AMD EPYC).", "r²SCAN single point, with a search for lower electronic states, in the DFT code, 3 runs (126 to 128 atoms): 39 to 65 s each on one H200.", "PBEsol stresses of the perfect crystal, for its lattice, in the DFT code (1 atoms): 5 s on 16 vCPUs (AMD EPYC).", "PBEsol single point, with a search for lower electronic states, in the DFT code, 2 runs (128 atoms): 144 to 179 s each on 16 vCPUs (AMD EPYC).", "RPBE stresses of the perfect crystal, for its lattice, in the DFT code (1 atoms): 4 s on 16 vCPUs (AMD EPYC).", "RPBE single point, with a search for lower electronic states, in the DFT code, 2 runs (128 atoms): 100 to 115 s each on 16 vCPUs (AMD EPYC).", "r²SCAN single point, with a search for lower electronic states, in the DFT code, 9 runs (126 atoms): 41 to 80 s each on one H100.", "PBEsol single point, with a search for lower electronic states, in the DFT code, 2 runs (126 atoms): 20 to 26 s each on one H100.", "PBEsol single point, with a search for lower electronic states, in the DFT code, 2 runs (126 atoms): 19 to 23 s each on one H200.", "RPBE single point, with a search for lower electronic states, in the DFT code, 2 runs (126 atoms): 26 to 30 s each on one H100.", "RPBE single point, with a search for lower electronic states, in the DFT code, 2 runs (126 atoms): 24 to 25 s each on one H200.", "r²SCAN relaxation (126 atoms): 16 s on one H200.", "r²SCAN relaxation, 4 runs (126 to 127 atoms): 20 to 29 s each on one H100."]}